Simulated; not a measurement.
{"formula": "Y3Ga2Sn3", "space_group": "Cmcm", "property": "plasma frequency and Fermi velocity", "method": {"name": "r²SCAN", "program": "The DFT code and BoltzTraP2 26.3.1", "known_error": "In our tests on 28 metals, its plasma frequencies missed the measured ones by 13% in the median and were mostly too high, most of all in the magnets Fe and FeSn, at 1.7 and 2.6 times the measured."}, "notes": ["BoltzTraP2 interpolated the bands from 255 irreducible k-points. The sums over the Fermi surface are at 300 K, without spin–orbit coupling. The plasma frequency is Drude's, unscreened. All electrons are taken to have one mean free path λ, which isn't calculated. Correlations that make electrons heavier are left out."], "values": {"plasma_frequency_eV": 3.31, "rms_fermi_velocity_1e5_m_per_s": 5.9, "resistivity_times_mean_free_path_1e-16_ohm_m2": 27.1, "lowest_plasma_frequency_eV": 3.17, "highest_plasma_frequency_eV": 3.43, "resistivity_times_mean_free_path_along_best_axis_1e-16_ohm_m2": 25.8, "resistivity_times_mean_free_path_along_worst_axis_1e-16_ohm_m2": 28.5}, "structure": {"cell": {"a": 9.814, "b": 7.878, "c": 9.962}, "sites": [["Y", "4c", 0, 0.1395, 0.25], ["Y", "8e", 0.2999, 0, 0], ["Ga", "8f", 0, 0.1776, 0.541], ["Sn", "4c", 0, 0.5266, 0.25], ["Sn", "8g", 0.202, 0.7957, 0.25]], "relaxed_in": "r²SCAN", "starting_structure": "a guess, made by putting other elements into another crystal's structure, and relaxing or resizing it with learned potentials"}, "ground_state": {"method": "r²SCAN", "program": "dft", "energy_above_hull_meV_per_atom": 43, "magnetic_order": "none"}, "notes_on_the_results": {"notes": ["The plasma frequency is 3.43 eV along c, 3.32 along b and 3.17 along a, with a root mean square of 3.31. On their own k-mesh, these sums have 0.29 states per eV and atom at the Fermi level.", "The resistivity times λ is 25.8 × 10⁻¹⁶ Ω m² along c, 27.1 along b and 28.5 along a, with a harmonic mean of 27.1."]}, "run_times": {"this_property": ["r²SCAN single point with band energies, 5 runs (16 atoms, 144 k-points): from 17 s (bands at 125 k-points) to 56 s (bands at 320 k-points) on 16 vCPUs (AMD EPYC), summing to 3.1 min.", "BoltzTraP2, band interpolation and Boltzmann transport, 3 runs (16 atoms, 6 bands): from 3 s (42 irreducible k-points) to 4 s (255 irreducible k-points) on 4 vCPUs (AMD EPYC), summing to 10 s.", "Together these used 51 vCPU-minutes."]}}